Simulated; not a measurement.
{"property": "nucleation of a metal on a surface: a small cluster, flat against heaped", "metal": "Co", "atoms": 5, "substrate": "monolayer 1T-HfS₂", "series": ["Co clusters on monolayer 1T-HfS₂, by the number of atoms", "Clusters of 5 atoms on monolayer 1T-HfS₂, by the metal", "Clusters of 5 Co atoms, by the substrate"], "slab": "It's one free-standing layer. Its cell has 48 atoms.", "method": "Plane-wave PAW DFT, with a dipole correction, a 2×2 k-mesh and 0.03 eV of Gaussian smearing, from which the energies are extrapolated to none. r²SCAN+rVV10 (cutoff 510 eV) chose the structures. PBEsol (420 eV) and rev-vdW-DF2 (420 eV) relaxed those again wherever they give a value, with no wider search. Each of these has its own lattice constant. In the DFT code each final energy had a search for lower electronic states with collinear spins, which doesn't try every magnetic order. There is no spin–orbit, zero-point or thermal term, and no vibrations were calculated. The free atom is in each method's lowest state, which needn't be the real atom's.", "search": "The learned potentials PET-MAD-S v1.6.0 and PET-OMat-S v1.0.0 (with D3) and a third one relaxed 470 random, grown and altered starts, and any that split or came within 4.3 Å of its periodic image was dropped. r²SCAN+rVV10 at 450 eV on a 1×1 k-mesh shifted off Γ began to relax 24 of their low structures, and went on with 8, of which 3 had the full settings. A potential also chose some of the relaxations' steps, but every structure here ends on DFT's own forces (at most 0.06 eV/Å, or 0.08 in the other relaxed methods).", "definitions": "A cluster is heaped if an atom sits on top of others, or stands over 1.2 Å above one and clearly further from the slab, so an upright one counts. Any other is called flat, and can be tilted, puckered or even three-dimensional. Either may be a saddle. One under which a bond of the slab has parted counts apart, as reacted. Reactions, alloying and defects weren't searched for. But for their difference, the energies are of the lower of flat and heaped, and a positive binding is a gain.", "known_errors": "This method missed our own marks against measurements. In r²SCAN+rVV10, dimers' binding on metals had a median error of 47% (0.09 eV; always guessing the measured median gives 34%), too strong in 6 of 14, with the right sign in 10 of 11 changes over 0.1 eV. Lone atoms' binding, nearly all on metals, had a median error of 26% (0.53 eV; always guessing the measured median gives 15%), too strong in 21 of 26, with the right sign in 48 of 62 changes over 0.1 eV. Whether the flat cluster of six is the lower gave the observed wetting in 50 of 59 pairs, and wrongly said 'wets' in 9 and 'does not wet' in 0, while guessing that metals alone are wetted gets 50. No nitride, silica or passivated face was among these. A search of twice the effort from another seed, on 25 random pairs of this sort, ended over 0.1 eV lower for 8 of 129 structures and as much higher for 1 (by at most 1.2 eV, or 11% of that one's binding against free atoms). It found 6 forms that the first hadn't, and missed 3. With a denser mesh (and a metal one layer thicker) or a wider sheet, the binding per atom of 12 clusters of four against free atoms moved by at most 0.09 eV (2%). Heaped less flat moved by at most 0.11 eV (10% of its mean size), but for one case whose new search missed the lowest heap, by 2.0 eV.", "doubts": ["Some of these results are doubtful; see the notes after them."], "note": "Its flat form's atoms differ in height by 1.3 Å, so that form isn't a level layer.", "energies_eV": {"heaped less flat, for the whole cluster (positive if flat is lower)": {"r²SCAN+rVV10": 0.4, "PBEsol": 1.73, "rev-vdW-DF2": 1.32}, "binding per atom, against lone adatoms": {"r²SCAN+rVV10": -0.18, "PBEsol": -0.09, "rev-vdW-DF2": -0.06}, "binding of the last atom, against a lone adatom": {"r²SCAN+rVV10": -0.58, "PBEsol": -0.16, "rev-vdW-DF2": -0.15}, "energy per atom over the bulk metal": {"r²SCAN+rVV10": 1.53, "PBEsol": 1.06, "rev-vdW-DF2": 1.24}, "binding per atom, against free atoms": {"r²SCAN+rVV10": 3.37, "PBEsol": 4.76, "rev-vdW-DF2": 3.93}, "binding against two clusters, of 3 and 2 atoms": {"r²SCAN+rVV10": 0.02, "PBEsol": -0.03, "rev-vdW-DF2": -0.03}}, "agreement_on_the_sign": {"heaped less flat, for the whole cluster (positive if flat is lower)": "all 3 methods agree", "binding per atom, against lone adatoms": "all 3 methods agree"}, "reacted_over_the_lowest_intact_in_r²SCAN+rVV10_eV": -0.6, "structures_in_r²SCAN+rVV10": {"surface_cell_ang": [[14.53, 0.0], [7.27, 12.59]], "flat": {"shape": "three-dimensional", "raised_atoms": 0, "distances_between_neighbours_ang": [2.31, 2.33, 2.34, 2.35], "each_atom's_nearest_in_the_slab_ang": ["S 2.18, S 2.21, S 2.34, Hf 2.51", "S 2.15, S 2.16, S 2.21", "S 2.22, S 2.24, S 2.24, S 2.38", "S 2.30, S 2.32, S 2.46, Hf 2.59", "S 2.17, S 2.18, S 2.19"], "heights_over_the_clean_slab's_highest_atom_but_H_ang": [0.83, 0.36, -0.31, 1.0, 0.27], "largest_move_of_a_slab_atom_but_H_ang": 0.28, "bader_charge_e": 1.08, "atoms'_Hirshfeld_moments_muB": [1.5, 1.0, 1.2, 1.5, 0.7], "moment_of_the_cell_muB": 5.0, "highest_filled_and_lowest_empty_level_on_the_mesh_from_the_vacuum_eV": [-4.74, -4.51], "binding_within_the_cluster_lifted_off_and_frozen_eV": 7.32, "binding_of_that_frozen_cluster_to_the_slab_eV": 9.52, "distance_to_its_periodic_image_ang": 9.1, "atoms_from_its_middle_ang": ["Co -1.60 2.57 0.40", "Co -1.51 -1.70 -0.07", "Co 2.18 -1.67 -0.74", "Co 0.51 -0.70 0.56", "Co 0.42 1.50 -0.16"], "nearest_slab_atoms_ang": ["S -3.35 -2.77 -0.37", "S -1.51 0.46 -0.24", "S 2.34 0.50 -0.21", "S 0.32 3.66 -0.37", "S -3.32 3.63 -0.43", "S 0.36 -2.86 -0.21", "S 4.08 -2.77 -0.44", "S 2.18 -1.66 -3.12", "Hf -1.39 2.50 -2.10", "Hf 2.23 -3.93 -1.94", "Hf 4.19 -0.58 -1.93", "Hf 0.20 -0.53 -2.00", "Hf 2.18 2.52 -1.86", "Hf -3.22 -0.67 -1.88", "Hf -1.47 -3.75 -1.85", "S 0.44 1.50 -3.49", "S -1.49 -1.72 -3.43"]}, "heaped": {"shape": "three-dimensional", "raised_atoms": 1, "distances_between_neighbours_ang": [2.33, 2.37, 2.39, 2.4, 2.47, 2.5], "each_atom's_nearest_in_the_slab_ang": ["S 2.13, S 2.20, S 2.20", "S 2.29, S 2.32", "S 2.11, S 2.21, S 2.36", "S 2.27, S 2.36, S 2.51", "S 3.20, S 3.67, S 3.67"], "heights_over_the_clean_slab's_highest_atom_but_H_ang": [0.43, 1.24, 0.48, 1.11, 2.7], "largest_move_of_a_slab_atom_but_H_ang": 0.2, "bader_charge_e": 1.15, "atoms'_Hirshfeld_moments_muB": [0.9, 1.9, 0.8, 1.9, 2.3], "moment_of_the_cell_muB": 7.0, "highest_filled_and_lowest_empty_level_on_the_mesh_from_the_vacuum_eV": [-4.62, -4.36], "binding_within_the_cluster_lifted_off_and_frozen_eV": 8.36, "binding_of_that_frozen_cluster_to_the_slab_eV": 8.08, "distance_to_its_periodic_image_ang": 9.3, "atoms_from_its_middle_ang": ["Co -2.84 -0.64 -0.76", "Co -1.01 0.82 0.05", "Co 0.64 -0.73 -0.71", "Co 2.52 0.57 -0.08", "Co 0.69 -0.02 1.51"], "nearest_slab_atoms_ang": ["S -1.11 -1.82 -1.14", "S -4.72 -1.73 -1.10", "S -2.90 1.54 -1.04", "S 2.58 -1.70 -1.14", "S 4.33 1.45 -1.14", "S 0.74 1.57 -1.26", "Hf 2.47 0.33 -2.77", "Hf -1.10 0.32 -2.68", "Hf -4.66 0.36 -2.59", "Hf 0.70 -2.72 -2.67", "Hf -2.88 -2.73 -2.67"]}, "reacted": {"shape": "three-dimensional", "distances_between_neighbours_ang": [2.23, 2.31, 2.38, 2.58, 2.86], "each_atom's_nearest_in_the_slab_ang": ["S 2.13, S 2.19, S 2.19", "S 2.25, S 2.26, S 2.30, Hf 2.48, Hf 2.55, Hf 2.57", "S 2.10, S 2.16, S 2.18", "S 2.17, S 2.29", "S 2.16, S 2.29, S 2.48"], "heights_over_the_clean_slab's_highest_atom_but_H_ang": [0.36, -0.67, 0.47, 0.9, 0.52], "slab_bonds_parted": {"Hf–S": 2}, "largest_move_of_a_slab_atom_but_H_ang": 1.39, "bader_charge_e": 0.91, "atoms'_Hirshfeld_moments_muB": [1.2, 0.9, 0.7, 1.4, 1.5], "moment_of_the_cell_muB": 5.0, "highest_filled_and_lowest_empty_level_on_the_mesh_from_the_vacuum_eV": [-5.14, -4.65], "distance_to_its_periodic_image_ang": 9.5, "atoms_from_its_middle_ang": ["Co 0.31 2.76 0.04", "Co -1.46 -0.40 -0.99", "Co 2.27 -0.27 0.15", "Co -0.01 0.26 0.58", "Co -1.11 -2.35 0.21"], "nearest_slab_atoms_ang": ["S 2.19 1.79 -0.22", "S 4.09 -1.40 -0.17", "S 0.83 -1.71 0.93", "S 0.29 4.93 -0.25", "S -1.60 1.71 -0.21", "S -3.35 -1.52 -0.49", "S -1.58 -4.50 -0.44", "S -1.50 -0.30 -3.28", "Hf 0.48 0.81 -1.95", "Hf -1.65 -2.62 -2.26", "Hf -3.51 0.70 -2.01", "Hf 2.05 -2.38 -1.43", "Hf 3.93 0.65 -1.76", "Hf -1.51 3.83 -1.75", "Hf 2.10 3.82 -1.79", "S 0.28 2.90 -3.33", "S 2.16 -0.49 -3.22"]}}, "lone_adatom": {"binding_against_the_free_atom_eV": {"r²SCAN+rVV10": 3.54, "PBEsol": 4.85, "rev-vdW-DF2": 3.99}, "in_r²SCAN+rVV10": {"each_atom's_nearest_in_the_slab_ang": ["S 2.17, S 2.18, S 2.19"], "heights_over_the_clean_slab's_highest_atom_but_H_ang": [0.43], "largest_move_of_a_slab_atom_but_H_ang": 0.07, "bader_charge_e": 0.39, "atoms'_Hirshfeld_moments_muB": [1.3], "moment_of_the_cell_muB": 1.0, "highest_filled_and_lowest_empty_level_on_the_mesh_from_the_vacuum_eV": [-5.41, -4.93]}}, "free_atom's_unpaired_electrons": {"r²SCAN+rVV10": 3.0, "PBEsol": 3.0, "rev-vdW-DF2": 3.0, "HSE06+D3(BJ)": 3.0}, "bulk_metal_cohesive_energy_eV": {"r²SCAN+rVV10": 4.89, "PBEsol": 5.82, "rev-vdW-DF2": 5.17}, "fcc_Co_over_the_hcp_that_is_the_reference_eV": {"r²SCAN+rVV10": -0.04, "PBEsol": 0.02, "rev-vdW-DF2": 0.02}, "clean_slab_in_r²SCAN+rVV10": {"band_edges_from_the_vacuum_on_a_3x3_mesh_through_Gamma_eV": [-6.71, -5.08]}, "other_runs": "Those of the lone adatom, the clean slab and the other references are in this pair's record of two atoms, and each smaller cluster's in its own.", "notes_on_the_results": {"doubts": ["With 2, 3 and 5 Co a reacted structure lies lower in r²SCAN+rVV10, so the intact ones that the energies use are only metastable.", "The program questioned the state or energy of the flat cluster of 4 in HSE06+D3(BJ) (lost_charge_order), the heaped cluster of 4 in HSE06+D3(BJ) (dispersion_reference_change) and the flat cluster in rev-vdW-DF2 (unconfirmed_state)."]}, "run_times": ["relaxations with a learned potential, and not DFT, 5 runs (53 atoms): 1 to 18 s each on one shared H100.", "search for a cluster's structures on the learned potential PET-MAD-S v1.6.0 (53 atoms): 229 s on 8 vCPUs (Intel Xeon).", "search for a cluster's structures on the learned potential PET-OMat-S v1.0.0 (53 atoms): 166 s on 8 vCPUs (Intel Xeon).", "r²SCAN+rVV10 points of a first look at a cluster, in the DFT code, 9 runs (53 atoms): 145 to 529 s each on 8 vCPUs (AMD EPYC, AMD EPYC 9755, Intel Xeon).", "r²SCAN+rVV10 points of a first look at a cluster (first steps chosen on PET-MAD-S v1.6.0, corrected to them), in the DFT code, 9 runs (53 atoms): 157 to 497 s each on 8 vCPUs (AMD EPYC, AMD EPYC 9755, Intel Xeon).", "r²SCAN+rVV10 points of a first look at a cluster (first steps chosen on PET-OMat-S v1.0.0, corrected to them), in the DFT code, 6 runs (53 atoms): 112 to 406 s each on 8 vCPUs (AMD EPYC, Intel Xeon).", "r²SCAN+rVV10 points that relax a cluster (first steps chosen on PET-OMat-S v1.0.0, corrected to them), in the DFT code, 4 runs (53 atoms): 139 to 566 s each on 8 vCPUs (AMD EPYC, Intel Xeon).", "r²SCAN+rVV10 points that relax a cluster, in the DFT code, 2 runs (53 atoms): 298 to 375 s each on 8 vCPUs (AMD EPYC, Intel Xeon).", "r²SCAN+rVV10 points that relax a cluster (first steps chosen on PET-MAD-S v1.6.0, corrected to them), in the DFT code, 2 runs (53 atoms): 300 to 418 s each on 8 vCPUs (AMD EPYC).", "r²SCAN+rVV10 points that relax a cluster, with the search for lower states (first steps chosen on PET-OMat-S v1.0.0, corrected to them), in the DFT code, 2 runs (53 atoms): 1,823 to 1,856 s each on 16 vCPUs (Intel Xeon).", "r²SCAN+rVV10 points that relax a cluster, with the search for lower states, in the DFT code (53 atoms): 1,634 s on 16 vCPUs (AMD EPYC).", "PBEsol points that relax a cluster, with the search for lower states (first steps chosen on PET-OMat-S v1.0.0, corrected to them), in the DFT code (53 atoms): 312 s on 16 vCPUs (AMD EPYC).", "rev-vdW-DF2 points that relax a cluster, with the search for lower states (first steps chosen on PET-OMat-S v1.0.0, corrected to them), in the DFT code (53 atoms): 1,476 s on 16 vCPUs (Intel Xeon).", "r²SCAN+rVV10 single points of a cluster lifted off its slab, with the search for lower states, in the DFT code, 2 runs (5 atoms): 1,319 to 1,371 s each on 8 vCPUs (Intel Xeon).", "PBEsol points that relax a cluster, with the search for lower states, in the DFT code (53 atoms): 478 s on 16 vCPUs (AMD EPYC).", "rev-vdW-DF2 points that relax a cluster, with the search for lower states, in the DFT code (53 atoms): 1,254 s on 16 vCPUs (Intel Xeon)."]}